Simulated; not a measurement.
{"series": "Pairs of an interstitial O with a defect on a site of Y in bixbyite Y2O3, at the charge -1", "what_changes": "the partner", "about": "These values are gathered from the members' own records, and the series may have further members that aren't given here. A pair of members is compared in the methods that have both. The methods disagree on it if two put it in opposite orders, each by more than any stated margin, and it's otherwise too close to tell if one is within that margin. Signs are counted likewise. A percentage is null where the mean size is within the margin. Agreement between methods doesn't show that they're right.", "quantities": [{"quantity": "the relaxation volume with the Fermi level tied to the valence band's edge, in Å³", "methods_and_checks": ["Plane-wave PAW DFT, from supercells' stresses, with each method on its own lattice. Against measurements, and as a share of their mean size, HSE06 missed the volumes of 12 dopants in Si, Ge, GaAs and diamond by 20% on average, the pressure shifts of 16 levels in Si, Ge, GaAs and InP by 19%, and the traceless dipoles of 6 defects in Si and diamond by 26%, with every clear sign right. Most of those levels' shifts are largely the band's own. No other host was checked, and so no oxide or nitride."], "members": [{"member": "Hf on a site of Y", "HSE06": 0.3, "DD-r²SCAN": -0.2, "r²SCAN": -0.1}, {"member": "Si on a site of Y", "HSE06": 4.2, "DD-r²SCAN": 3.3, "r²SCAN": 3.6}, {"member": "Zr on a site of Y", "HSE06": 0.9, "DD-r²SCAN": 0.6, "r²SCAN": 0.8}], "agreement": {"margin": 0.7, "all methods": {"on_each_member's_sign": {"agree": 1, "disagree": 0, "too_close_to_tell": 2}, "on_each_pair's_order": {"agree": 2, "disagree": 0, "too_close_to_tell": 1}}, "DD-r²SCAN against HSE06": {"on_each_member's_sign": {"agree": 1, "disagree": 0, "too_close_to_tell": 2}, "on_each_pair's_order": {"agree": 2, "disagree": 0, "too_close_to_tell": 1}, "mean_difference": -0.567, "mean_absolute_difference_as_percent_of_the_mean_size": 31.5, "mean_absolute_difference_in_changes_between_members_as_percent_of_their_mean_size": 15.4}, "r²SCAN against HSE06": {"on_each_member's_sign": {"agree": 2, "disagree": 0, "too_close_to_tell": 1}, "on_each_pair's_order": {"agree": 2, "disagree": 0, "too_close_to_tell": 1}, "mean_difference": -0.367, "mean_absolute_difference_as_percent_of_the_mean_size": 20.4, "mean_absolute_difference_in_changes_between_members_as_percent_of_their_mean_size": 12.8}}}]}